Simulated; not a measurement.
{"title": "Electromigration barriers: the Nb antisite with a vacancy in NbSi2", "crystal": {"formula": "NbSi2", "structure": "C40", "space group": "P6_222 (180)", "r²SCAN conventional cell's edges in Å, and its angles": [4.794, 4.794, 6.582, 90.0, 90.0, 120.0]}, "method": "Plane-wave PAW DFT in our DFT code, in a periodic cell of 162 sites, at the perfect crystal's lattice at 0 K, with no spin–orbit coupling or zero-point energy. The learned potential PET-MAD proposed the starting structures, and gives none of the values. Structures and vibrations are r²SCAN's, without spin, with 0.25 eV of Gaussian smearing and k-points about 0.25 Å⁻¹ apart. Energies are single points on an interpolated mesh that is three times as fine, extrapolated from 0.15 eV of smearing to none, each with a search for lower electronic and magnetic states at 0.25 Å⁻¹. PBEsol and RPBE take those structures, scaled to their own volumes of the crystal. The smooth cutoff's middle is 360 eV in r²SCAN and 360 eV in the others. Each energy is corrected to zero pressure, by r²SCAN's stress and bulk modulus. The vibrations of the saddle of hop 5 and the saddle of hop 6 were run separately.", "lab_check": "This method missed its lab check. The main method differed from the measured values of 12 energies of vacancies' formation and migration by 12% on average; 5 elements' activation energies of self-diffusion by 3% on average; 5 elements' diffusion coefficients at high temperatures by a factor of 6.9 on average (all too low); 7 tracers' activation energies in compounds by 27% on average (5 too high); and 4 tracers' diffusion coefficients in compounds by a factor of 110 on average (all too low). Those are in Al, Co, Cu, Mo, MoSi2, Ni2Si, Ni3Al, NiAl, TiAl and W, and we found no firm value for Ru, Rh or Ir. Only the compounds' tracers were outside our limits. Compounds were taken as exactly stoichiometric, though a slight excess of one element can move their energies by more than these misses.", "our_tests": "In r²SCAN, in five or six crystals of high symmetry, cells of over twice the size moved 24 single defects' formation energies by 2% on average (0.13 eV at most), and 10 vacancies' barriers by 2% (0.08 eV). One of those cells' 9 searches for an interstitial missed its lowest form, by 0.2 eV. Denser k-points moved such energies by under 1% on average, and prefactors by up to threefold. A second search, on another potential, repeated 20 of 20 defects' barriers, and VASP's single points differed on 13 by under 1% on average (0.04 eV at most). A search can still miss a lower form or route. ", "about": "As this defect travels it carries 1 Nb atom with it and 2 Si atoms the other way. A migration barrier is the highest saddle of the lowest route found on which the defect advances without end, over the lowest form that has the same atoms, which needn't lie on that route. How much it carries depends on its number too, so the activation energy adds its formation energy, with atoms taken from or given to the bulk. That is an effective energy at 300 °C, with the chemical potentials that the bulk's single defects set at the exact composition. Rates are from classical harmonic transition-state theory, with the forms in equilibrium with each other, and are poor for barriers under about 0.15 eV. All methods use r²SCAN's vibrations of all the free atoms, in which any mode under 1.0 THz counts as that, but for a saddle's unstable one. Diffusion is that of a walk on the listed hops. A hop with no prefactor of its own takes that of r²SCAN's limiting one, and a form with no vibrations of its own takes the entropy of r²SCAN's lowest. The walk's count of parallel paths can be threefold off. The temperatures stand for a working chip, an accelerated test and the hottest step in making its wiring, at zero pressure. The current's force isn't calculated here. Lengths are in Å, volumes in Å³, charges in e and moments in μB. Directions have three indices. Bader charges are rough, and are left out where the program found their basins unstable.", "search": {"about": "The potential tried hops of near atoms of either element into an empty site, and of two in a chain where one alone fell back. The defect had to stay within about 5 Å across, with at most three further misplaced atoms or empty sites. It sought no saddle over 7 eV. r²SCAN screened the likely hops by single points, and refined the lowest routes by climbing-image elastic bands.", "on the potential": {"forms": 73, "elastic bands": 222}, "in r²SCAN": {"single points": 44, "relaxations": 9, "elastic bands": 10}}, "effective formation energy of its lowest form, eV": {"r²SCAN": 4.4, "PBEsol": 4.35, "RPBE": 4.02, "spread": "0.38 eV, or 9% of their mean size"}, "binding energy of form 1 against its parts far apart (Si vacancy and Nb on Si's site), in eV, positive if bound": {"r²SCAN": 1.56, "PBEsol": 1.52, "RPBE": 1.44}, "supercell": [[0.0, 0.0, 13.1637], [14.3827, 0.0, 0.0], [7.1914, 12.4558, 0.0]], "perfect crystal, in r²SCAN": {"Si": {"mean Bader charge": -0.45, "mean Bader volume": 15.0}, "Nb": {"mean Bader charge": 0.9, "mean Bader volume": 13.7}}, "forms, with energies over each method's lowest": [{"form": 1, "energy, eV": {"r²SCAN": 0.0, "PBEsol": 0.0, "RPBE": 0.0}, "in r²SCAN": {"parts": [{"part": "Si vacancy", "neighbours": {"Nb": "1 at 1.75, 2 at 2.62, 2 at 2.88, 1 at 2.89", "Si": "2 at 2.51, 2 at 2.76, 2 at 3.25"}, "neighbours in the perfect cell": {"Si": "2 at 2.56, 1 at 2.63, 2 at 2.84, 2 at 3.16", "Nb": "2 at 2.61, 2 at 2.73, 1 at 2.84"}, "neighbours' mean Bader charges": {"Nb": 0.85, "Si": -0.58}}, {"part": "Nb on Si's site", "neighbours": {"Si": "2 at 2.58, 2 at 2.67", "Nb": "2 at 2.62, 2 at 3.00"}, "Bader charge": 0.75, "Bader volume": 15.8}], "the parts' distances from each other, from an antisite's lattice site": [2.63], "other atoms far off any site, with that distance": [["Nb", 0.88]], "structure": {"elements, in order": "Si106Nb55", "positions": [[13.1099, 3.4875, 5.5054], [15.5155, 3.467, 1.057], [14.463, 1.4087, 3.2637], [3.648, 0.6896, 5.4789], [1.1462, 0.6897, 1.1029], [2.3971, 2.848, 9.8727], [13.1109, 3.4868, 12.0507], [15.6423, 3.5094, 7.6556], [14.3811, 1.3141, 9.8651], [3.6484, 0.6717, 12.065], [1.1459, 0.6717, 7.6806], [7.231, 2.8197, 3.2931], [3.6615, 3.467, 5.5248], [6.0669, 3.4876, 1.0766], [4.7135, 1.4092, 3.3183], [8.4577, 0.6498, 5.4889], [5.9105, 0.6708, 1.1206], [7.1946, 2.8322, 9.8756], [3.5346, 3.5096, 12.0899], [6.066, 3.4867, 7.6949], [4.796, 1.3141, 9.8805], [8.4474, 0.6473, 12.0662], [5.9368, 0.6502, 7.6844], [4.7276, 6.9474, 3.2797], [15.5643, 7.6018, 5.4582], [17.9953, 7.6018, 1.1238], [6.098, 4.8134, 5.534], [3.5744, 4.8323, 1.1711], [4.791, 6.9818, 9.8788], [15.5261, 7.6265, 12.0775], [18.0337, 7.6263, 7.668], [16.7798, 5.4591, 9.8729], [6.0556, 4.8095, 12.0693], [3.5395, 4.8004, 7.6672], [11.9456, 2.8196, 3.2888], [8.3593, 3.4928, 5.4944], [10.8177, 3.4929, 1.0875], [9.5884, 1.317, 3.291], [13.2663, 0.6707, 5.4614], [10.7192, 0.6499, 1.093], [11.9823, 2.8322, 9.8699], [8.3319, 3.4924, 12.0622], [10.8451, 3.4923, 7.6833], [9.5885, 1.3038, 9.8728], [13.2401, 0.6503, 12.0612], [10.7296, 0.6472, 7.6794], [9.5885, 7.0056, 3.2909], [5.9265, 7.6392, 5.4745], [8.4458, 7.6556, 1.0942], [7.2439, 5.4974, 3.2905], [10.8359, 4.8109, 5.4926], [8.3411, 4.8111, 1.0893], [9.5885, 6.9933, 9.8728], [5.9304, 7.641, 12.0704], [8.4476, 7.6562, 7.682], [7.1911, 5.4671, 9.8783], [10.8391, 4.8113, 12.0595], [8.338, 4.8113, 7.6861], [7.1929, 11.1675, 3.2915], [17.9337, 11.7877, 5.4861], [20.4295, 11.7981, 1.0985], [19.1841, 9.6111, 3.2926], [8.448, 8.9711, 5.4832], [5.9253, 8.9566, 1.1005], [7.1902, 11.1378, 9.8712], [17.9173, 11.786, 12.0667], [20.4354, 11.8019, 7.6722], [19.1744, 9.6123, 9.8732], [8.4458, 8.9678, 12.0678], [5.9375, 8.9596, 7.6757], [14.4492, 6.9475, 3.3022], [10.7313, 7.6556, 5.4876], [13.2504, 7.6394, 1.1073], [11.933, 5.4974, 3.2915], [15.6021, 4.8323, 5.411], [13.0792, 4.8135, 1.0479], [14.3861, 6.9818, 9.8669], [10.7295, 7.6562, 12.0636], [13.2467, 7.641, 7.6752], [11.986, 5.4672, 9.8673], [15.6374, 4.8004, 12.0785], [13.1213, 4.8094, 7.6763], [11.9839, 11.1676, 3.2903], [8.3352, 11.8161, 5.4827], [10.8418, 11.8162, 1.0991], [9.5885, 9.6415, 3.2909], [13.2516, 8.9567, 5.4814], [10.7289, 8.9711, 1.0987], [11.9869, 11.1378, 9.8744], [8.3249, 11.8015, 12.0695], [10.8521, 11.8014, 7.6761], [9.5885, 9.6245, 9.8728], [13.2395, 8.9597, 12.0699], [10.7312, 8.9677, 7.6778], [16.7798, 11.1414, 3.2909], [13.1301, 11.798, 5.4833], [15.6259, 11.7878, 1.0957], [14.3755, 9.6111, 3.2893], [18.0474, 8.9456, 5.4852], [15.5122, 8.9457, 1.0967], [16.7799, 11.1264, 9.8728], [13.1243, 11.802, 12.0734], [15.6424, 11.786, 7.6789], [14.3853, 9.6123, 9.8724], [18.0356, 8.9427, 12.0784], [15.5241, 8.9427, 7.6672], [13.1362, 2.0675, 1.085], [1.2128, 2.0849, 5.5099], [2.3971, 0.022, 3.2909], [13.1807, 2.0713, 7.6795], [1.1942, 2.0662, 12.0505], [2.3972, 0.0007, 9.8728], [3.5814, 2.0851, 1.0719], [6.0407, 2.0674, 5.497], [7.193, 0.0065, 3.2916], [3.6001, 2.066, 7.695], [5.9963, 2.0714, 12.0661], [7.1935, -0.0064, 9.8745], [15.5539, 6.1899, 1.0924], [3.6229, 6.1897, 5.4894], [4.9699, 4.1847, 3.3161], [15.5873, 6.2178, 7.669], [3.5897, 6.2178, 12.0767], [4.7937, 4.149, 9.877], [8.394, 2.0671, 1.0887], [10.7829, 2.067, 5.4933], [11.9839, 0.0064, 3.2902], [8.3968, 2.0712, 7.6865], [10.7802, 2.0713, 12.0591], [11.9836, -0.0065, 9.871], [6.0068, 6.2241, 1.1038], [8.4114, 6.2365, 5.4978], [9.5885, 4.1605, 3.2909], [5.9937, 6.2323, 7.6845], [8.3951, 6.2303, 12.063], [9.5885, 4.1524, 9.8728], [17.9738, 10.3703, 1.1033], [5.9981, 10.3802, 5.4844], [7.1912, 8.314, 3.2904], [17.9809, 10.3709, 7.6773], [5.9907, 10.3739, 12.0675], [7.1894, 8.3038, 9.8758], [10.7656, 6.2365, 1.0841], [13.1701, 6.224, 5.4782], [14.2065, 4.1846, 3.2657], [10.7819, 6.2303, 7.6826], [13.1833, 6.2324, 12.061], [14.3833, 4.1489, 9.8685], [8.3863, 10.3871, 1.0992], [10.7907, 10.3871, 5.4826], [11.9857, 8.314, 3.2915], [8.3926, 10.3859, 7.6764], [10.7844, 10.386, 12.0691], [11.9876, 8.3038, 9.8698], [13.1789, 10.3803, 1.0974], [15.5858, 10.3703, 5.4785], [16.7798, 8.3594, 3.2909], [13.1864, 10.3738, 7.6781], [15.5788, 10.371, 12.0682], [16.7799, 8.2918, 9.8728], [2.3969, 3.7153, 3.2911]]}}}, {"form": 2, "energy, eV": {"r²SCAN": 0.28, "PBEsol": 0.22, "RPBE": 0.26}, "in r²SCAN": {"parts": ["Si vacancy", "Nb on Si's site"], "the parts' distances from each other, from an antisite's lattice site": [2.56], "other atoms far off any site, with that distance": [["Nb", 1.28]]}}, {"form": 3, "energy, eV": {"r²SCAN": 1.17, "PBEsol": 1.18, "RPBE": 1.12}, "in r²SCAN": {"parts": ["Si vacancy", "Nb on Si's site"], "the parts' distances from each other, from an antisite's lattice site": [3.16]}}, {"form": 4, "energy, eV": {"r²SCAN": 1.58, "PBEsol": 1.54, "RPBE": 1.47}, "in r²SCAN": {"parts": ["Si vacancy", "Nb on Si's site"], "the parts' distances from each other, from an antisite's lattice site": [4.79]}}, {"form": 5, "energy, eV": {"r²SCAN": 1.6, "PBEsol": 1.57, "RPBE": 1.49}, "in r²SCAN": {"parts": ["Si vacancy", "Nb on Si's site"], "the parts' distances from each other, from an antisite's lattice site": [5.47]}}, {"form": 6, "energy, eV": {"r²SCAN": 1.61, "PBEsol": 1.52, "RPBE": 1.5}, "in r²SCAN": {"parts": ["Si vacancy", "Nb on Si's site"], "the parts' distances from each other, from an antisite's lattice site": [2.84]}}, {"form": 7, "energy, eV": {"r²SCAN": 1.63, "PBEsol": 1.59, "RPBE": 1.51}, "in r²SCAN": {"parts": ["Si vacancy", "Nb on Si's site"], "the parts' distances from each other, from an antisite's lattice site": [4.79]}}], "hops, with energies likewise": [{"hop": 1, "from form": 1, "to form": 1, "moves": ["Nb goes 0.87 Å along about ⟨120⟩"], "saddle, eV": {"r²SCAN": 0.1, "PBEsol": 0.1, "RPBE": 0.09}}, {"hop": 2, "from form": 3, "to form": 1, "moves": ["Si goes 2.53 Å along about ⟨-112⟩, from Si's site to Si's site"], "saddle, eV": {"r²SCAN": 1.45, "PBEsol": 1.5, "RPBE": 1.41}}, {"hop": 3, "from form": 1, "to form": 4, "moves": ["Si goes 2.59 Å along about ⟨210⟩, from Si's site to Si's site"], "saddle, eV": {"r²SCAN": 1.6, "PBEsol": 1.56, "RPBE": 1.49}}, {"hop": 4, "from form": 3, "to form": 2, "moves": ["Si goes 2.66 Å along about ⟨210⟩, from Si's site to Si's site", "Nb goes 1.24 Å, from Si's site to off the sites"], "saddle, eV": {"r²SCAN": 1.69, "PBEsol": 1.7, "RPBE": 1.62}, "r²SCAN Vineyard prefactor from form 1, THz": 18.0}, {"hop": 5, "from form": 5, "to form": 4, "moves": ["Si goes 2.6 Å along about ⟨1-10⟩, from Si's site to Si's site"], "saddle, eV": {"r²SCAN": 2.12, "PBEsol": 2.12, "RPBE": 1.99}, "r²SCAN Vineyard prefactor from form 1, THz": 34.0}, {"hop": 6, "from form": 7, "to form": 6, "moves": ["Si goes 2.6 Å along about ⟨210⟩, from Si's site to Si's site"], "saddle, eV": {"r²SCAN": 2.14, "PBEsol": 2.08, "RPBE": 1.99}, "r²SCAN Vineyard prefactor from form 1, THz": 30.0}, {"hop": 7, "from form": 6, "to form": 6, "moves": ["Nb goes 2.15 Å along about ⟨210⟩, from Si's site to Si's site"], "saddle, eV": {"r²SCAN": 2.36, "PBEsol": 2.19, "RPBE": 2.14}, "r²SCAN Vineyard prefactor from form 1, THz": 6.8}, {"hop": 8, "from form": 5, "to form": 7, "moves": ["Si goes 2.52 Å along about ⟨120⟩, from Si's site to Si's site"], "saddle, eV": {"r²SCAN": 2.33, "PBEsol": 2.3, "RPBE": 2.19}, "r²SCAN Vineyard prefactor from form 1, THz": 86.0}], "directions": {"in the basal plane": {"the hops in one period of r²SCAN's route, each in some orientation and sense": [7, 6, 8, 5, 3, 1, 3, 5, 8, 6], "limiting hop": {"r²SCAN": 7, "PBEsol": 8, "RPBE": 8}, "migration barrier, eV": {"r²SCAN": 2.36, "PBEsol": 2.3, "RPBE": 2.19, "spread": "0.16 eV, or 7% of their mean size"}, "activation energy, with its formation, eV": {"r²SCAN": 6.75, "PBEsol": 6.64, "RPBE": 6.21, "spread": "0.54 eV, or 8% of their mean size"}, "r²SCAN migration volume": 2.6, "r²SCAN barrier in the fixed cell, with the structures' own k-points and smearing, eV": {"our DFT code": 2.28, "VASP's single points on our DFT code's structures": 2.28}, "rates": {"r²SCAN unstable mode, i THz": 2.8, "r²SCAN Vineyard prefactor from form 1, in the fixed cell, THz": 6.8, "prefactor with thermal expansion, as used, THz": 17.0, "prefactor in a method with another limiting hop or lowest form, from r²SCAN's vibrations of those, with thermal expansion, as used, THz": {"PBEsol": 320.0, "RPBE": 320.0}, "log10 of the passages over one such saddle each way, per second, over the number of defects in the lowest form": {"100 °C": {"r²SCAN": -18.6, "PBEsol": -16.5, "RPBE": -15.1, "spread": 3.5}, "300 °C": {"r²SCAN": -7.5, "PBEsol": -5.7, "RPBE": -4.8, "spread": 2.7}, "400 °C": {"r²SCAN": -4.4, "PBEsol": -2.7, "RPBE": -1.9, "spread": 2.5}}}, "log10 of the defect's own diffusion coefficient at 300 °C, in cm²/s": {"r²SCAN": -22.5, "PBEsol": -21.3, "RPBE": -20.7}, "limiting saddle, in r²SCAN": {"moving atoms": [{"element": "Nb", "off the straight line": 0.06, "neighbours": {"Si": "2 at 2.56", "Nb": "1 at 2.57, 2 at 2.59, 2 at 3.15"}, "Bader charge": 0.54, "Bader volume": 16.9}], "structure": {"elements, in order": "Si106Nb55", "positions": [[13.1745, 3.4847, 5.4741], [15.6362, 3.5473, 1.0658], [3.6054, 0.6672, 5.4741], [1.1437, 0.6046, 1.0658], [2.4071, 2.8368, 9.8809], [13.1333, 3.4891, 12.0685], [15.6477, 3.5438, 7.7445], [14.3728, 1.3151, 9.881], [3.6465, 0.6628, 12.0684], [1.1322, 0.6081, 7.7445], [7.1775, 2.8214, 3.2913], [3.4691, 3.4625, 5.4151], [6.04, 3.489, 1.0982], [4.6897, 1.3663, 3.3123], [8.4536, 0.6637, 5.4865], [5.9124, 0.6671, 1.1207], [7.186, 2.8333, 9.8747], [3.5232, 3.5004, 12.0684], [6.0429, 3.4897, 7.6791], [4.7946, 1.3156, 9.8803], [8.4501, 0.6614, 12.0697], [5.9287, 0.6545, 7.6798], [4.7849, 6.9765, 3.2897], [15.5289, 7.6475, 5.4854], [18.0372, 7.6459, 1.1017], [16.7715, 5.4149, 3.2964], [6.0317, 4.7998, 5.4901], [3.513, 4.7881, 1.1263], [4.7912, 6.9858, 9.8763], [15.5218, 7.6554, 12.059], [18.0365, 7.6448, 7.6798], [16.7904, 5.4789, 9.8642], [6.0463, 4.8076, 12.0685], [3.5493, 4.7902, 7.6495], [12.0902, 2.7856, 3.3124], [8.3263, 3.4883, 5.4865], [10.8673, 3.4848, 1.1208], [9.6024, 1.3305, 3.2913], [13.3107, 0.6894, 5.4153], [10.7398, 0.6629, 1.0982], [11.9853, 2.8363, 9.8803], [8.3297, 3.4905, 12.0697], [10.8511, 3.4974, 7.6798], [9.5938, 1.3186, 9.8747], [13.2565, 0.6515, 12.0684], [10.7369, 0.6623, 7.6792], [9.5832, 6.9719, 3.2929], [5.9294, 7.6424, 5.4854], [8.445, 7.6346, 1.0968], [7.1737, 5.4501, 3.2968], [10.8493, 4.8042, 5.4868], [8.3256, 4.8009, 1.1008], [9.5859, 6.9846, 9.8719], [5.9332, 7.6442, 12.0705], [8.4441, 7.6399, 7.6768], [7.1868, 5.4648, 9.8743], [10.8427, 4.804, 12.0668], [8.3254, 4.8059, 7.6802], [7.1997, 11.1926, 3.2963], [17.9395, 11.8079, 5.4901], [20.4581, 11.8196, 1.1263], [19.1863, 9.6312, 3.2898], [8.4423, 8.9602, 5.4854], [5.934, 8.9617, 1.1016], [7.1808, 11.1287, 9.8642], [17.9249, 11.8001, 12.0685], [20.4219, 11.8175, 7.6496], [19.18, 9.6219, 9.8763], [8.4493, 8.9523, 12.059], [5.9347, 8.9629, 7.6798], [14.3837, 7.0361, 3.2902], [10.7244, 7.6383, 5.4835], [13.2352, 7.6517, 1.0889], [11.9469, 5.4887, 3.2939], [15.6339, 4.7751, 5.4695], [13.1013, 4.8252, 1.0514], [14.3858, 6.9922, 9.8657], [10.7296, 7.641, 12.0605], [13.2449, 7.6467, 7.6791], [11.981, 5.4673, 9.8686], [15.641, 4.8254, 12.0591], [13.1238, 4.8124, 7.6752], [12.0243, 11.119, 3.2938], [8.3372, 11.8325, 5.4694], [10.8698, 11.7825, 1.0513], [9.5875, 9.5716, 3.2902], [13.2468, 8.9695, 5.4835], [10.7359, 8.956, 1.0889], [11.9902, 11.1404, 9.8685], [8.3302, 11.7823, 12.0591], [10.8474, 11.7953, 7.6751], [9.5853, 9.6154, 9.8657], [13.2416, 8.9667, 12.0605], [10.7263, 8.9611, 7.6792], [16.7974, 11.1576, 3.2967], [13.1219, 11.8034, 5.4868], [15.6456, 11.8068, 1.1007], [14.3879, 9.6357, 3.2929], [18.0419, 8.9653, 5.4854], [15.5262, 8.9731, 1.0969], [16.7844, 11.1429, 9.8743], [13.1285, 11.8037, 12.0668], [15.6458, 11.8018, 7.6801], [14.3853, 9.6231, 9.8719], [18.038, 8.9635, 12.0705], [15.5271, 8.9678, 7.6769], [13.2108, 2.0831, 1.0767], [1.1985, 2.076, 5.7306], [2.4689, -0.1814, 3.254], [13.1904, 2.0807, 7.6873], [1.1986, 2.076, 12.0318], [2.4066, -0.0139, 9.8868], [3.569, 2.0688, 1.0767], [5.9861, 2.0683, 5.4869], [7.1922, 0.0072, 3.2932], [3.5895, 2.0712, 7.6872], [5.9843, 2.0738, 12.0752], [7.195, 0.0029, 9.8723], [15.5753, 6.2513, 1.0918], [3.5909, 6.2333, 5.485], [4.7975, 4.1422, 3.2952], [15.5874, 6.2445, 7.6786], [3.594, 6.23, 12.0734], [4.794, 4.1553, 9.8755], [8.3899, 2.0759, 1.0994], [10.7938, 2.0836, 5.4869], [11.9824, 0.0098, 3.2952], [8.3899, 2.0759, 7.6842], [10.7956, 2.0781, 12.0752], [11.9859, -0.0034, 9.8755], [5.9815, 6.2197, 1.097], [8.3855, 6.2192, 5.4857], [9.5877, 4.1448, 3.2933], [5.9891, 6.2256, 7.6807], [8.3894, 6.2196, 12.0664], [9.5848, 4.149, 9.8723], [17.9897, 10.388, 1.097], [5.9976, 10.3744, 5.485], [7.1884, 8.3004, 3.2905], [17.9821, 10.3821, 7.6807], [5.9945, 10.3777, 12.0734], [7.189, 8.2978, 9.8727], [10.7703, 6.2281, 1.0883], [13.181, 6.2412, 5.4905], [14.3109, 4.3334, 3.2541], [10.7828, 6.2259, 7.6806], [13.1805, 6.2405, 12.0513], [14.3733, 4.1658, 9.8869], [8.3958, 10.3563, 1.0918], [10.7902, 10.3665, 5.4905], [11.9856, 8.3038, 3.2919], [8.3838, 10.3633, 7.6786], [10.7907, 10.3672, 12.0512], [11.9856, 8.3039, 9.8679], [13.2009, 10.3796, 1.0883], [15.5857, 10.3885, 5.4857], [16.7828, 8.3073, 3.2906], [13.1884, 10.3818, 7.6806], [15.5818, 10.3881, 12.0664], [16.7822, 8.3098, 9.8727], [1.1985, 2.0759, 3.158]]}}}, "along c": {"the hops in one period of r²SCAN's route, each in some orientation and sense": [4, 4, 2, 2, 4, 4, 2, 2, 4, 4, 2, 1, 2], "limiting hop": {"r²SCAN": 4, "PBEsol": 4, "RPBE": 4}, "migration barrier, eV": {"r²SCAN": 1.69, "PBEsol": 1.7, "RPBE": 1.62, "spread": "0.09 eV, or 5% of their mean size"}, "activation energy, with its formation, eV": {"r²SCAN": 6.09, "PBEsol": 6.05, "RPBE": 5.64, "spread": "0.45 eV, or 8% of their mean size"}, "r²SCAN migration volume": 3.1, "r²SCAN barrier in the fixed cell, with the structures' own k-points and smearing, eV": {"our DFT code": 1.71, "VASP's single points on our DFT code's structures": 1.71}, "rates": {"r²SCAN unstable mode, i THz": 3.0, "r²SCAN Vineyard prefactor from form 1, in the fixed cell, THz": 18.0, "prefactor with thermal expansion, as used, THz": 54.0, "log10 of the passages over one such saddle each way, per second, over the number of defects in the lowest form": {"100 °C": {"r²SCAN": -9.1, "PBEsol": -9.3, "RPBE": -8.1, "spread": 1.2}, "300 °C": {"r²SCAN": -1.1, "PBEsol": -1.2, "RPBE": -0.5, "spread": 0.7}, "400 °C": {"r²SCAN": 1.1, "PBEsol": 1.0, "RPBE": 1.6, "spread": 0.6}}}, "log10 of the defect's own diffusion coefficient at 300 °C, in cm²/s": {"r²SCAN": -16.8, "PBEsol": -16.9, "RPBE": -16.1}, "limiting saddle, in r²SCAN": {"moving atoms": [{"element": "Si", "off the straight line": 0.17, "neighbours": {"Si": "1 at 2.37, 1 at 2.50, 1 at 2.79", "Nb": "1 at 2.52, 1 at 2.53, 1 at 2.66, 1 at 2.92"}, "Bader charge": -0.36, "Bader volume": 17.0}, {"element": "Nb", "off the straight line": 0.12, "neighbours": {"Si": "1 at 2.66, 1 at 2.70, 2 at 2.71, 1 at 2.81, 1 at 3.12, 1 at 3.19, 1 at 3.33", "Nb": "1 at 2.72, 2 at 2.76, 2 at 2.83"}, "Bader charge": 0.65, "Bader volume": 14.8}], "structure": {"elements, in order": "Si106Nb55", "positions": [[13.1324, 3.4881, 5.4872], [16.5436, 4.0217, 0.8566], [14.3976, 1.3594, 3.299], [3.6162, 0.6989, 5.4771], [1.1637, 0.7641, 1.1159], [2.3989, 2.85, 9.885], [13.1672, 3.4728, 12.0838], [15.6491, 3.5173, 7.7004], [14.3844, 1.326, 9.8807], [3.6597, 0.6296, 12.0138], [1.1309, 0.6434, 7.7142], [7.181, 2.8384, 3.2748], [3.537, 3.4848, 5.5081], [5.9864, 3.5458, 1.0875], [4.7562, 1.3381, 3.2805], [8.4469, 0.6593, 5.4875], [5.9649, 0.6512, 1.0966], [7.193, 2.8378, 9.8718], [3.5743, 3.4882, 12.0333], [6.0547, 3.487, 7.6781], [4.8005, 1.3148, 9.8685], [8.4514, 0.6574, 12.0635], [5.9282, 0.6558, 7.6759], [4.7779, 6.9202, 3.271], [15.5213, 7.6508, 5.4857], [18.0451, 7.5582, 1.1124], [16.8096, 5.4802, 3.2259], [6.0431, 4.8112, 5.5016], [4.7836, 6.9732, 9.8885], [15.5158, 7.673, 12.0501], [18.0343, 7.6476, 7.684], [16.7766, 5.471, 9.8761], [6.0008, 4.828, 12.0906], [3.525, 4.8048, 7.6765], [11.9791, 2.8427, 3.2956], [8.331, 3.4877, 5.4835], [10.843, 3.5014, 1.0971], [9.5829, 1.3234, 3.2915], [13.2369, 0.6519, 5.4928], [10.7289, 0.6552, 1.0995], [11.985, 2.8386, 9.8846], [8.3234, 3.4953, 12.0677], [10.8482, 3.4891, 7.6819], [9.5916, 1.317, 9.8752], [13.2535, 0.6553, 12.0676], [10.7289, 0.6578, 7.6825], [9.5913, 6.98, 3.2921], [5.9249, 7.6408, 5.4783], [8.4526, 7.6515, 1.0977], [7.1921, 5.4542, 3.2972], [10.8458, 4.8111, 5.4883], [8.329, 4.7991, 1.0973], [9.5816, 6.985, 9.8749], [5.9233, 7.6476, 12.0683], [8.4404, 7.64, 7.6801], [7.1844, 5.4615, 9.8854], [10.8448, 4.8068, 12.0672], [8.3285, 4.8085, 7.68], [7.1803, 11.1361, 3.2931], [17.9182, 11.7973, 5.485], [20.4426, 11.7981, 1.0989], [19.1744, 9.6098, 3.2903], [8.4409, 8.9598, 5.4864], [5.924, 8.9652, 1.0996], [7.1936, 11.1353, 9.8813], [17.9204, 11.7886, 12.069], [20.4297, 11.7927, 7.6906], [19.1707, 9.6163, 9.8787], [8.4425, 8.9704, 12.0677], [5.9329, 8.957, 7.6834], [14.3746, 6.9971, 3.2985], [10.7266, 7.6435, 5.486], [13.2224, 7.6547, 1.0963], [11.9909, 5.466, 3.2838], [15.6629, 4.795, 5.4312], [13.1571, 4.7816, 1.0612], [14.3774, 6.9923, 9.8616], [10.7229, 7.6458, 12.0661], [13.2392, 7.643, 7.6752], [11.9817, 5.4627, 9.8706], [15.5698, 4.8713, 12.0352], [13.1212, 4.8097, 7.6733], [11.9941, 11.138, 3.2912], [8.3163, 11.799, 5.5026], [10.857, 11.7946, 1.0765], [9.5857, 9.6219, 3.2924], [13.2399, 8.9635, 5.4843], [10.731, 8.9679, 1.0978], [11.9839, 11.1368, 9.8652], [8.3321, 11.812, 12.0775], [10.8429, 11.7999, 7.672], [9.5825, 9.6164, 9.8724], [13.2335, 8.9706, 12.0615], [10.7221, 8.96, 7.6803], [16.7798, 11.1437, 3.2927], [13.1207, 11.7989, 5.4858], [15.642, 11.7989, 1.099], [14.3819, 9.6243, 3.2937], [18.0347, 8.9612, 5.4843], [15.5344, 8.9852, 1.0961], [16.7825, 11.1374, 9.873], [13.1332, 11.7916, 12.058], [15.6419, 11.7964, 7.6776], [14.3806, 9.6212, 9.8683], [18.0354, 8.9446, 12.0835], [15.5231, 8.9611, 7.6752], [13.1315, 2.0481, 1.0987], [1.1551, 2.0609, 5.5869], [2.3972, -0.0625, 3.2963], [13.1839, 2.0761, 7.6915], [1.2119, 2.0851, 12.0453], [2.3917, -0.0057, 9.8738], [3.6927, 2.0074, 0.971], [5.9991, 2.0771, 5.4817], [7.1917, 0.0007, 3.2956], [3.5883, 2.0693, 7.6972], [5.9967, 2.0704, 12.0587], [7.1948, -0.0025, 9.8648], [15.5363, 6.3172, 1.081], [3.5915, 6.2366, 5.5009], [4.8055, 4.1398, 3.3454], [15.582, 6.2314, 7.6709], [3.5641, 6.2213, 12.0669], [4.7983, 4.1622, 9.8597], [8.389, 2.0781, 1.0925], [10.781, 2.0765, 5.4873], [11.9903, 0.0076, 3.2896], [8.3884, 2.0737, 7.6804], [10.7903, 2.0736, 12.0746], [11.9838, -0.0041, 9.8806], [6.0587, 6.2659, 1.0986], [8.3907, 6.2251, 5.4852], [9.5891, 4.1521, 3.2966], [5.9866, 6.2241, 7.685], [8.3834, 6.2285, 12.0743], [9.5874, 4.1522, 9.8731], [17.9773, 10.3761, 1.1021], [5.9841, 10.376, 5.4887], [7.1883, 8.2987, 3.286], [17.9811, 10.3792, 7.6797], [5.9912, 10.3791, 12.0671], [7.1853, 8.2992, 9.8779], [10.791, 6.2281, 1.0935], [13.187, 6.2243, 5.4836], [14.3496, 4.1888, 3.2608], [10.7829, 6.2259, 7.6809], [13.1739, 6.2396, 12.0607], [14.3708, 4.1505, 9.8665], [8.3901, 10.3906, 1.0979], [10.7881, 10.376, 5.4905], [11.9785, 8.3135, 3.2953], [8.3855, 10.3719, 7.6828], [10.7882, 10.367, 12.0601], [11.9825, 8.3022, 9.8674], [13.1908, 10.3807, 1.0954], [15.5768, 10.3857, 5.4861], [16.777, 8.2948, 3.29], [13.1819, 10.3773, 7.676], [15.5752, 10.3899, 12.0627], [16.7811, 8.2989, 9.8764], [2.3351, 2.7682, 3.2008]]}}}}, "for reference, copper's vacancy, calculated alike": {"migration barrier, eV": {"r²SCAN": 0.81, "PBEsol": 0.82, "RPBE": 0.69}, "activation energy, with its formation, eV": {"r²SCAN": 1.96, "PBEsol": 2.07, "RPBE": 1.68}}, "run_times": ["r²SCAN relaxation of the crystal, and its stresses in each functional, in our DFT code (9 atoms): 58 s on 16 vCPUs (AMD EPYC).", "r²SCAN relaxation in our DFT code, 8 runs (161 to 162 atoms): 20 to 103 s each on 16 vCPUs (AMD EPYC).", "r²SCAN single point, with a search for lower electronic states, in our DFT code, 15 runs (161 to 162 atoms): 23 to 40 s each on one H200.", "PBEsol single point, with a search for lower electronic states, in our DFT code, 14 runs (161 to 162 atoms): 15 to 43 s each on one H200.", "RPBE single point, with a search for lower electronic states, in our DFT code, 13 runs (161 to 162 atoms): 16 to 33 s each on one H200.", "r²SCAN vibrations in our DFT code, 6 runs (161 to 162 atoms): 14 to 1,007 s each on one H200.", "search for forms and paths on a learned potential (161 atoms): 6,279 s on 16 vCPUs (AMD EPYC).", "r²SCAN single points on proposed structures in our DFT code, 8 runs (161 atoms): 74 to 471 s each on 16 vCPUs (AMD EPYC).", "r²SCAN climbing-image elastic band in our DFT code, 10 runs (161 atoms): 20 to 34 s each on one H200.", "r²SCAN relaxation in our DFT code, 2 runs (161 atoms): 9 to 10 s each on one H200.", "RPBE single point, with a search for lower electronic states, in our DFT code, 3 runs (161 atoms): 18 to 23 s each on one H100.", "PBEsol single point, with a search for lower electronic states, in our DFT code, 2 runs (161 atoms): 18 to 21 s each on one H100.", "r²SCAN single point, with a search for lower electronic states, in our DFT code (161 atoms): 29 s on one H100."]}